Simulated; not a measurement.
{"series": "Adsorption of the hydrides of C, N, O and F on a free monolayer of MoS₂, with one top S in 16 missing, beyond DFT", "what_changes": "the element", "about": "These values are gathered from the members' own records, and the series may have further members that aren't given here. A pair of members is compared in the methods that have both. The methods disagree on it if two put it in opposite orders, each by more than any stated margin, and it's otherwise too close to tell if one is within that margin. Signs are counted likewise. A percentage is null where the mean size is within the margin. Agreement between methods doesn't show that they're right.", "quantities": [{"quantity": "adsorption energy, in eV", "methods_and_checks": ["Plane-wave PAW DFT, with one adsorbate in a periodic slab's cell. A learned potential proposed the poses, r²SCAN+rVV10 relaxed the best, and the other functionals took its lowest structure, which they relaxed again on metals and left as it was elsewhere, so another form may be lower in them. Each value is for the lowest structure found in which the adsorbate stays whole, counted from the clean slab and the free adsorbate, and is negative for binding. A member that reacted in every start, or in effect in its lowest structure, is missing. Reactions weren't searched for and no barrier was calculated, so a member with no remark on a lower product may be only metastable too. Members can also differ in their cell, as each one's coverage shows, and unlike surfaces in their slab's thickness and in how fully they're ended. The methods beyond DFT are single points on r²SCAN+rVV10's structures. The RPA takes the whole slab and PBEsol's orbitals, and rSE adds renormalised single excitations. A CCSD(T)-corrected value is RPA+rSE's on the slab, or failing that r²SCAN+rVV10's, plus CCSD(T)'s difference from it on a capped cluster."], "members": [{"member": "NH3", "note": "0.7 per nm²; N bonded to the surface's Mo at 2.38 Å, hydrogen-bonded; in r²SCAN+rVV10 its class is unchecked against measurements; in RPA+rSE its class is unchecked against measurements", "RPA+rSE": -0.25, "RPA": -0.2, "r²SCAN+rVV10": -0.28, "rev-vdW-DF2": -0.23, "RPBE-D3": -0.15, "HSE06-D3": -0.42, "ωB97M-V": -0.38}, {"member": "H2O", "note": "0.7 per nm²; no bond to the surface; in r²SCAN+rVV10 its class is unchecked against measurements; in RPA+rSE its class is unchecked against measurements", "RPA+rSE": -0.19, "RPA": -0.13, "r²SCAN+rVV10": -0.22, "rev-vdW-DF2": -0.18, "RPBE-D3": -0.18, "HSE06-D3": -0.21, "ωB97M-V": -0.22}, {"member": "HF", "note": "0.7 per nm²; no bond to the surface; in r²SCAN+rVV10 its class is unchecked against measurements; in RPA+rSE its class is unchecked against measurements; a value beyond DFT has a doubt", "RPA+rSE": -0.17, "RPA": -0.07, "r²SCAN+rVV10": -0.23, "rev-vdW-DF2": -0.19, "RPBE-D3": -0.24, "HSE06-D3": -0.22, "ωB97M-V": -0.25}], "agreement": {"margin": 0.05, "all methods": {"on_each_member's_sign": {"agree": 3, "disagree": 0}, "on_each_pair's_order": {"agree": 0, "disagree": 2, "too_close_to_tell": 1}}, "RPA against RPA+rSE": {"on_each_member's_sign": {"agree": 3, "disagree": 0}, "on_each_pair's_order": {"agree": 2, "disagree": 0, "too_close_to_tell": 1}, "mean_difference": 0.07, "mean_absolute_difference_as_percent_of_the_mean_size": 34.4, "mean_absolute_difference_in_changes_between_members_as_percent_of_their_mean_size": 62.5}, "r²SCAN+rVV10 against RPA+rSE": {"on_each_member's_sign": {"agree": 3, "disagree": 0}, "on_each_pair's_order": {"agree": 1, "disagree": 0, "too_close_to_tell": 2}, "mean_difference": -0.04, "mean_absolute_difference_as_percent_of_the_mean_size": 19.7, "mean_absolute_difference_in_changes_between_members_as_percent_of_their_mean_size": 37.5}, "rev-vdW-DF2 against RPA+rSE": {"on_each_member's_sign": {"agree": 3, "disagree": 0}, "on_each_pair's_order": {"agree": 0, "disagree": 0, "too_close_to_tell": 3}, "mean_difference": 0.00333, "mean_absolute_difference_as_percent_of_the_mean_size": 8.2, "mean_absolute_difference_in_changes_between_members_as_percent_of_their_mean_size": 50.0}, "RPBE-D3 against RPA+rSE": {"on_each_member's_sign": {"agree": 3, "disagree": 0}, "on_each_pair's_order": {"agree": 0, "disagree": 1, "too_close_to_tell": 2}, "mean_difference": 0.0133, "mean_absolute_difference_as_percent_of_the_mean_size": 29.5, "mean_absolute_difference_in_changes_between_members_as_percent_of_their_mean_size": 212.5}, "HSE06-D3 against RPA+rSE": {"on_each_member's_sign": {"agree": 3, "disagree": 0}, "on_each_pair's_order": {"agree": 2, "disagree": 0, "too_close_to_tell": 1}, "mean_difference": -0.08, "mean_absolute_difference_as_percent_of_the_mean_size": 39.3, "mean_absolute_difference_in_changes_between_members_as_percent_of_their_mean_size": 187.5}, "ωB97M-V against RPA+rSE": {"on_each_member's_sign": {"agree": 3, "disagree": 0}, "on_each_pair's_order": {"agree": 2, "disagree": 0, "too_close_to_tell": 1}, "mean_difference": -0.08, "mean_absolute_difference_as_percent_of_the_mean_size": 39.3, "mean_absolute_difference_in_changes_between_members_as_percent_of_their_mean_size": 125.0}}}]}